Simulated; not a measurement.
{"series": "Pairs of a vacancy of As with a defect on a site of Al in zinc-blende AlAs, at the charge +2", "what_changes": "the partner", "about": "These values are gathered from the members' own records, and the series may have further members that aren't given here. A pair of members is compared in the methods that have both. The methods disagree on it if two put it in opposite orders, each by more than any stated margin, and it's otherwise too close to tell if one is within that margin. Signs are counted likewise. A percentage is null where the mean size is within the margin. Agreement between methods doesn't show that they're right.", "quantities": [{"quantity": "the relaxation volume with the Fermi level tied to the conduction band's edge, in Å³", "methods_and_checks": ["Plane-wave PAW DFT, from supercells' stresses, with each method on its own lattice. Against measurements, and as a share of their mean size, HSE06 missed the volumes of 12 dopants in Si, Ge, GaAs and diamond by 20% on average, the pressure shifts of 16 levels in Si, Ge, GaAs and InP by 19%, and the traceless dipoles of 6 defects in Si and diamond by 26%, with every clear sign right. Most of those levels' shifts are largely the band's own. No other host was checked, and so no oxide or nitride."], "members": [{"member": "Be on a site of Al", "HSE06": 0.3, "DD-r²SCAN": 0.8, "r²SCAN": 0.5}, {"member": "Si on a site of Al", "note": "In the search this pair lay above its separated parts at every Fermi level, so it isn't bound, and would last only while they can't move.", "HSE06": -6.8, "DD-r²SCAN": -6.4, "r²SCAN": -6.8}], "agreement": {"margin": 0.7, "all methods": {"on_each_member's_sign": {"agree": 1, "disagree": 0, "too_close_to_tell": 1}, "on_each_pair's_order": {"agree": 1, "disagree": 0}}, "DD-r²SCAN against HSE06": {"on_each_member's_sign": {"agree": 1, "disagree": 0, "too_close_to_tell": 1}, "on_each_pair's_order": {"agree": 1, "disagree": 0}, "mean_difference": 0.45, "mean_absolute_difference_as_percent_of_the_mean_size": 12.7, "mean_absolute_difference_in_changes_between_members_as_percent_of_their_mean_size": 1.4}, "r²SCAN against HSE06": {"on_each_member's_sign": {"agree": 1, "disagree": 0, "too_close_to_tell": 1}, "on_each_pair's_order": {"agree": 1, "disagree": 0}, "mean_difference": 0.1, "mean_absolute_difference_as_percent_of_the_mean_size": 2.8, "mean_absolute_difference_in_changes_between_members_as_percent_of_their_mean_size": 2.8}}}]}